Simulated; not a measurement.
{"material": "Pm-3m PrHg(100) on Fm-3m NiO(100)", "family": "metals on semiconductors and insulators", "design": {"substrate": "NiO", "film": "PrHg", "fit": 1}, "method": "One abrupt interface between two stoichiometric slabs in vacuum, at 0 K, with the film strained to the substrate. Indices are on the axes of each space group's standard setting. Each crystal was relaxed beforehand in r²SCAN+rVV10 in VASP. The learned potential PET-MAD ranked its faces and endings, and with D3 chose the arrangement, and but for magnetic metals and some other magnets set the film's thinning and inner displacements and each slab's far face, which DFT holds as they are. r²SCAN+rVV10 in our DFT code (PAW, 480 eV, dipole correction) relaxed up to 6 Å on each side of the interface, and the same atoms of each slab alone, for up to three pairs of endings. The values are those of the pair with the highest work of separation less the cost of its two cuts, which is the potential's less what the bare slabs gain in DFT. Band edges are those of the unstrained bulk crystals in HSE06, plus any spin–orbit shift from r²SCAN in VASP, lined up by the atoms' potentials in each slab's middle, and followed to the interface along any field there.", "check_against_measurements": {"summary": "The barriers were compared with published measurements on 249 pairs, whatever face was measured and with a pair's two barriers related by its measured gap, and were 0.45 eV off for electrons and 0.53 for holes (root mean square), with the largest misses on wide gaps. Their differences between two substrates under one metal beat predicting none, though for electrons only narrowly without the gaps of over 5 eV, but those between two metals on one substrate didn't: they were 0.44 eV off against 0.38, though 70% of those measured at 0.2 eV or more had the right sign. The works were compared with those of 62 pairs, mostly from liquid drops on ceramics or glass and then raised by 28% (the median by which the solid metals' calculated surface energies exceed their liquids' measured surface tensions), and were 0.76 J/m² too high on average, most of all on nitrides, SiC and diamond, and their differences were worse than predicting none (1.04 against 0.54 J/m²). The dipole is unchecked. Where two metals' barriers were calculated to differ by 0.65 eV or more, the measured difference was typically a third of that, so a ranking of metals is the calculation's, and may not hold in real contacts. The 25 electron barriers that were calculated at 0.6 eV or less, with 1.5 eV or more for holes, were 0.5 eV too low on average. About a fifth of the library was added after this comparison: most of its magnets, ordered alloys and semimetals, every crystal of over 24 atoms, and those with Pr, Nd or a noble gas. Eleven electron barriers with those metals, seven of them Cr's, were then 0.77 eV off, or 0.43 without Cr on BN, which was 2.2 eV too low. Three more were stopped unfinished.", "properties": {"electron barrier": {"bar": "missed, with an error in a change of substrate of 0.63 eV, against a bar of 0.40 and 1.31 for predicting no change", "least_change_taken_as_resolved": "0.65 eV"}, "hole barrier": {"bar": "missed, with an error in a change of substrate of 0.80 eV, against a bar of 0.40 and 1.71 for predicting no change", "least_change_taken_as_resolved": "0.8 eV"}}, "failed": {"a barrier's change between two metals on one substrate": "an error of 0.44 eV, against a bar of 0.40 and 0.38 for predicting no change", "work of separation": "an error in a change of 1.04 J/m², against a bar of 0.45 and 0.54 for predicting no change"}}, "known_limit": "Against measurements of liquid metals on crystals with a gap, this method's works of separation did worse than predicting no change. They are those of ideal, clean faces, and can be many times the measured ones, above all on diamond, SiC and nitrides. Our DFT code often warns that a k-mesh, which is shifted off Γ, lacks the crystal's symmetry. For 107 bulk crystals with that warning, the HSE06 gaps were within 0.1 eV of VASP's. Its effect on the slabs is untested.", "warnings": ["HSE06 can miss a magnet's gap by over 1 eV. It makes those of iron(III)'s and chromium(III)'s oxides too wide, and those of manganese(II)'s compounds too narrow.", "The 4f electrons of Pr are held in the core, as for a trivalent atom, by pslibrary's PAW files with an added f projector that was set by agreement with VASP.", "Nothing tests how far the two crystals would react in time, or whether this interface could be grown. Other faces, endings or oxygen contents can give very different values."], "substrate": {"formula": "NiO", "space_group": "Fm-3m", "lattice_lengths_A": [4.149, 4.149, 4.149], "face": "(100)", "cells_in_the_ending": 1, "outer_planes_before_relaxing": "Ni₂O₂, Ni₂O₂ at 2.1 Å", "on_the_relaxed_bare_face": "each element's outermost atom lies at a depth of 0.0 Å for O and 0.0 Å for Ni", "space_group_note": "The group is that without the spins. The cell was relaxed in a magnetic order of lower symmetry.", "hse06_gap_eV": 4.63, "r2scan_rvv10_gap_without_spin_orbit_coupling_eV": 2.4, "spin_orbit_coupling_included": false, "bare_ionisation_energy_eV": 6.06, "bare_electron_affinity_eV": 1.43}, "film": {"formula": "PrHg", "space_group": "Pm-3m", "lattice_lengths_A": [3.825, 3.825, 3.825], "face": "(100)", "cells_in_the_ending": 1, "outer_planes_before_relaxing": "Pr, Hg at 1.9 Å", "on_the_relaxed_bare_face": "each element's outermost atom lies at a depth of 0.0 Å for Pr and 1.8 Å for Hg", "note": "The lattice lengths are the unstrained crystal's, and the bare levels the strained film's.", "bare_work_function_eV": 3.24}, "fit": "5 cells of PrHg(100) on 4 of NiO(100), with [02-1] along [001], in 68.9 Å² and 184 atoms; the film is strained by −2.9% and −3.1% in the plane and +5.2% along its normal", "values": {"electron_barrier_eV": 2.41, "hole_barrier_eV": 2.22, "work_of_separation_J_per_m2": 2.63, "shortest_distance_across_A": 2.34, "interface_dipole_eV": -0.6}, "standard_errors": {"work_of_separation_J_per_m2": 0.76, "electron_barrier_eV": 0.13, "hole_barrier_eV": 0.13, "interface_dipole_eV": 0.31, "shortest_distance_across_A": 0.14}, "definitions": {"electron_barrier_eV": "The substrate's conduction edge less the Fermi level.", "hole_barrier_eV": "The Fermi level less the substrate's valence edge.", "work_of_separation_J_per_m2": "The energy to part the interface into two relaxed slabs, with the film still strained.", "shortest_distance_across_A": "The shortest distance between an atom of the substrate and one of the film.", "interface_dipole_eV": "How far joining raises the film's levels against the substrate's, from where a common vacuum level puts them.", "standard_errors": "Rough allowances for tied endings, a field in a slab, charge in r²SCAN's bands or a semimetal's gap on the k-mesh. They aren't statistical, and leave out the method's own error."}, "search": ["the learned potential PET-MAD, with D3's dispersion, relaxed 32 placings of 2 pairs of endings, and has a work of separation of 0.59 J/m² for this one", "NiO ends, before relaxing and in one cell of its face, in Ni₂O₂, Ni₂O₂ at 2.1 Å", "PrHg ends, before relaxing and in one cell of its face, in Pr, Hg at 1.9 Å", "the potential has no spin, and was given Mg in place of Ni and La in place of Pr"], "other_endings": ["in the same DFT with PrHg ending in Hg, Pr at 1.9 Å, which ranks 1.61 J/m² behind: electron barrier 2.68 eV, hole barrier 1.95 eV, dipole +0.01 eV and work of separation 1.11 J/m², with a bare work function of 4.12 eV for PrHg and Hg–O nearest across (its joined cell's furthest atom, of Hg, moved 0.15 Å)", "another pair of endings ties with the first, in this ranking or in the potential's alone, so its values could have come first"], "bonding": "shortest distance across 2.34 Å (Pr–O, the film's atom first); contacts within 1.17 times their covalent radii and 0.7 Å of both atoms' shortest: Pr–O 11.6 per nm² at 2.34–3.01 Å, Pr–Ni 10.2 per nm² at 2.51–3.01 Å", "magnetism": ["bulk NiO is antiferromagnetic, with 1.6 µB on Ni, which came lowest from 3 collinear starts in VASP's r²SCAN before it was relaxed, by 170 meV for each magnetic atom; longer and non-collinear orders weren't tried, and the real crystal's may differ", "in our DFT code's spheres, which differ from VASP's, its magnetic atoms nearest the interface have 1.0 to 1.3 µB on Ni, against 1.6 µB on Ni at the bare face; inside the slab they have 1.6 µB on Ni", "NiO's cells are counted as magnetic ones, and its slab's moments needn't cancel", "with spins started as in the bulk, the joined cell has 5.8 µB, and its parts 0.0"], "moments_of_the_structures_atoms_bohr_magnetons": [1.56, 0.06, -1.56, -0.06, 1.58, -0.03, -1.58, 0.03, 1.57, -0.0, -1.57, 0.0, 1.57, -0.0, -1.57, 0.0, 1.57, 0.0, -1.57, -0.0, 1.57, 0.0, -1.57, 0.0, 1.57, 0.01, -1.56, -0.01, 1.58, -0.02, -1.58, 0.01, 1.19, -0.04, -1.29, 0.04, 1.56, 0.06, -1.56, -0.06, 1.58, -0.03, -1.58, 0.03, 1.57, -0.0, -1.57, 0.0, 1.57, -0.0, -1.57, 0.0, 1.57, -0.0, -1.57, -0.0, 1.57, -0.0, -1.57, 0.0, 1.56, 0.01, -1.57, -0.0, 1.57, -0.02, -1.58, 0.03, 1.18, -0.04, -1.04, 0.04, 1.56, 0.06, -1.56, -0.06, 1.58, -0.03, -1.58, 0.03, 1.57, -0.0, -1.57, 0.0, 1.57, -0.0, -1.57, 0.0, 1.57, -0.0, -1.57, 0.0, 1.57, 0.0, -1.57, 0.0, 1.56, 0.01, -1.56, -0.0, 1.58, -0.03, -1.58, 0.0, 1.22, -0.04, -1.34, 0.03, 1.56, 0.06, -1.56, -0.06, 1.58, -0.03, -1.58, 0.03, 1.57, -0.0, -1.57, 0.0, 1.57, -0.0, -1.57, 0.0, 1.57, -0.0, -1.57, 0.0, 1.57, -0.0, -1.57, 0.0, 1.56, 0.01, -1.57, 0.01, 1.57, -0.02, -1.57, 0.03, 1.17, -0.06, -1.13, 0.04, 0.03, 0.21, 0.02, 0.22, 0.03, 0.14, 0.0, 0.03, 0.03, 0.21, 0.02, 0.23, 0.02, 0.21, 0.01, -0.03, 0.02, 0.21, 0.02, 0.23, 0.03, 0.17, 0.0, -0.05, 0.03, 0.21, 0.02, 0.22, 0.02, 0.15, 0.0, 0.02, 0.02, 0.21, 0.02, 0.23, 0.03, 0.16, 0.0, -0.08], "structure": {"cell_A": [[5.873, 5.862, 0.0], [-5.873, 5.862, 0.0], [0.0, 0.0, 48.0]], "symbols": "Ni O Ni O Ni O Ni O Ni O Ni O Ni O Ni O Ni O Ni O Ni O Ni O Ni O Ni O Ni O Ni O Ni O Ni O Ni O Ni O Ni O Ni O Ni O Ni O Ni O Ni O Ni O Ni O Ni O Ni O Ni O Ni O Ni O Ni O Ni O Ni O Ni O Ni O Ni O Ni O Ni O Ni O Ni O Ni O Ni O Ni O Ni O Ni O Ni O Ni O Ni O Ni O Ni O Ni O Ni O Ni O Ni O Ni O Ni O Ni O Ni O Ni O Ni O Ni O Ni O Ni O Ni O Ni O Ni O Ni O Ni O Ni O Hg Pr Hg Pr Hg Pr Hg Pr Hg Pr Hg Pr Hg Pr Hg Pr Hg Pr Hg Pr Hg Pr Hg Pr Hg Pr Hg Pr Hg Pr Hg Pr Hg Pr Hg Pr Hg Pr Hg Pr", "substrate_atoms": 144, "positions_from_the_learned_potential_A": [[2.93, 5.84, 6.97], [-1.47, 7.3, 6.96], [-2.94, 8.77, 6.97], [-1.47, 10.24, 6.96], [-1.47, 7.3, 9.07], [-2.94, 8.77, 9.09], [-1.47, 10.23, 9.07], [2.93, 5.84, 9.09], [-2.94, 8.77, 11.17], [-1.47, 10.23, 11.19], [2.94, 5.84, 11.17], [-1.47, 7.3, 11.19], [-1.47, 10.23, 13.28], [2.94, 5.84, 13.28], [-1.47, 7.3, 13.28], [-2.94, 8.77, 13.28], [2.94, 5.84, 15.35], [-1.47, 7.31, 15.35], [-2.94, 8.77, 15.35], [-1.47, 10.24, 15.35], [-1.47, 7.31, 17.43], [-2.94, 8.78, 17.43], [-1.47, 10.24, 17.43], [2.94, 5.85, 17.43], [-2.93, 8.78, 19.54], [-1.46, 10.24, 19.54], [2.94, 5.84, 19.53], [-1.47, 7.31, 19.54], [-1.45, 10.23, 21.68], [2.95, 5.84, 21.62], [-1.47, 7.33, 21.68], [-2.93, 8.79, 21.66], [-2.95, 5.87, 23.8], [-1.48, 7.3, 23.82], [2.91, 2.94, 23.89], [4.42, 4.42, 23.87], [-0.0, 5.84, 6.97], [-4.41, 7.3, 6.96], [-0.0, 2.91, 6.97], [1.47, 4.37, 6.96], [-4.41, 7.3, 9.07], [-0.0, 2.91, 9.09], [1.47, 4.37, 9.07], [-0.0, 5.84, 9.09], [-0.0, 2.91, 11.17], [1.47, 4.37, 11.19], [-0.0, 5.84, 11.17], [-4.41, 7.3, 11.19], [1.47, 4.37, 13.28], [0.0, 5.84, 13.28], [-4.4, 7.3, 13.28], [0.0, 2.91, 13.28], [0.0, 5.84, 15.35], [-4.4, 7.31, 15.35], [0.0, 2.91, 15.35], [1.47, 4.38, 15.35], [-4.4, 7.31, 17.43], [0.0, 2.92, 17.43], [1.47, 4.38, 17.43], [0.0, 5.85, 17.43], [0.0, 2.92, 19.52], [1.47, 4.38, 19.52], [-0.0, 5.85, 19.53], [-4.4, 7.31, 19.53], [1.48, 4.39, 21.62], [-0.01, 5.85, 21.63], [-4.39, 7.32, 21.64], [0.0, 2.92, 21.57], [-5.83, 5.86, 23.84], [1.42, 1.51, 23.75], [-0.03, 2.95, 23.57], [1.43, 4.39, 23.73], [-0.0, 11.7, 6.97], [1.47, 7.3, 6.96], [-0.0, 8.77, 6.97], [1.47, 10.24, 6.96], [1.47, 7.3, 9.07], [-0.0, 8.77, 9.09], [1.47, 10.23, 9.07], [-0.0, 11.7, 9.09], [-0.0, 8.77, 11.17], [1.47, 10.23, 11.19], [-0.0, 11.7, 11.17], [1.47, 7.3, 11.19], [1.47, 10.23, 13.28], [0.0, 11.7, 13.28], [1.47, 7.3, 13.28], [0.0, 8.77, 13.28], [0.0, 11.7, 15.35], [1.47, 7.31, 15.35], [0.0, 8.77, 15.35], [1.47, 10.24, 15.35], [1.47, 7.31, 17.43], [0.0, 8.78, 17.43], [1.47, 10.24, 17.43], [0.0, 11.71, 17.43], [-0.0, 8.78, 19.54], [1.47, 10.24, 19.53], [0.01, 11.7, 19.54], [1.47, 7.31, 19.53], [1.46, 10.24, 21.66], [0.01, 11.7, 21.65], [1.45, 7.31, 21.64], [0.0, 8.78, 21.67], [-0.03, 5.82, 23.74], [1.51, 7.26, 23.78], [0.05, 8.74, 23.98], [-4.34, 4.35, 23.81], [-2.94, 5.84, 6.97], [4.4, 7.3, 6.96], [2.93, 8.77, 6.97], [-1.47, 4.37, 6.96], [4.4, 7.3, 9.07], [2.93, 8.77, 9.09], [-1.47, 4.37, 9.07], [-2.94, 5.84, 9.09], [2.94, 8.77, 11.17], [-1.47, 4.37, 11.19], [-2.94, 5.84, 11.17], [4.4, 7.3, 11.19], [-1.47, 4.37, 13.28], [-2.94, 5.84, 13.28], [4.4, 7.3, 13.28], [2.94, 8.77, 13.28], [-2.94, 5.84, 15.35], [4.4, 7.31, 15.35], [2.94, 8.77, 15.35], [-1.47, 4.38, 15.35], [4.4, 7.31, 17.43], [2.94, 8.78, 17.43], [-1.47, 4.38, 17.43], [-2.94, 5.85, 17.43], [2.93, 8.78, 19.53], [-1.47, 4.39, 19.52], [-2.94, 5.85, 19.53], [4.41, 7.31, 19.52], [-1.49, 4.4, 21.6], [-2.95, 5.86, 21.64], [4.42, 7.29, 21.6], [2.93, 8.77, 21.6], [2.96, 5.85, 23.72], [-1.44, 1.47, 23.68], [2.97, 8.73, 23.67], [-1.48, 4.36, 23.69], [-4.54, 6.14, 41.04], [0.16, 2.62, 39.13], [-4.53, 6.15, 37.07], [0.16, 2.63, 34.98], [-4.54, 6.14, 32.97], [0.09, 2.64, 30.92], [-4.61, 6.05, 28.98], [0.76, 2.14, 26.61], [-1.01, 4.96, 41.04], [-2.19, 7.31, 39.13], [-1.01, 4.97, 37.07], [-2.19, 7.32, 34.98], [-1.02, 4.97, 32.97], [-2.21, 7.26, 30.8], [-0.79, 4.61, 28.37], [-1.58, 7.3, 26.73], [0.16, 8.48, 41.04], [4.86, 4.96, 39.13], [0.16, 8.49, 37.07], [4.85, 4.97, 34.98], [0.16, 8.49, 32.97], [4.77, 5.06, 30.88], [0.26, 8.66, 29.02], [4.48, 4.53, 26.67], [3.69, 7.31, 41.04], [-3.36, 3.79, 39.13], [3.69, 7.32, 37.07], [-3.37, 3.8, 34.98], [3.68, 7.32, 32.97], [-3.16, 3.75, 30.84], [3.94, 7.44, 28.43], [-3.65, 4.13, 26.7], [2.51, 3.79, 41.04], [1.34, 6.14, 39.13], [2.51, 3.8, 37.07], [1.33, 6.14, 34.98], [2.51, 3.8, 32.97], [1.29, 6.13, 30.79], [2.39, 3.74, 28.87], [1.4, 6.51, 26.73]], "relaxed_positions_A": [[2.93, 5.84, 6.97], [-1.47, 7.3, 6.96], [-2.94, 8.77, 6.97], [-1.47, 10.24, 6.96], [-1.47, 7.3, 9.07], [-2.94, 8.77, 9.09], [-1.47, 10.23, 9.07], [2.93, 5.84, 9.09], [-2.94, 8.77, 11.17], [-1.47, 10.23, 11.19], [2.94, 5.84, 11.17], [-1.47, 7.3, 11.19], [-1.47, 10.23, 13.28], [2.94, 5.84, 13.28], [-1.47, 7.3, 13.28], [-2.94, 8.77, 13.28], [2.94, 5.84, 15.35], [-1.47, 7.31, 15.35], [-2.94, 8.77, 15.35], [-1.47, 10.24, 15.35], [-1.47, 7.31, 17.43], [-2.94, 8.78, 17.43], [-1.47, 10.24, 17.43], [2.94, 5.85, 17.43], [-2.94, 8.8, 19.52], [-1.46, 10.24, 19.51], [2.94, 5.85, 19.5], [-1.47, 7.33, 19.52], [-1.44, 10.26, 21.59], [2.94, 5.85, 21.54], [-1.48, 7.34, 21.6], [-2.94, 8.83, 21.61], [-3.0, 5.95, 23.7], [-1.5, 7.37, 23.74], [2.92, 3.03, 23.79], [4.48, 4.41, 23.73], [-0.0, 5.84, 6.97], [-4.41, 7.3, 6.96], [-0.0, 2.91, 6.97], [1.47, 4.37, 6.96], [-4.41, 7.3, 9.07], [-0.0, 2.91, 9.09], [1.47, 4.37, 9.07], [-0.0, 5.84, 9.09], [-0.0, 2.91, 11.17], [1.47, 4.37, 11.19], [-0.0, 5.84, 11.17], [-4.41, 7.3, 11.19], [1.47, 4.37, 13.28], [0.0, 5.84, 13.28], [-4.4, 7.3, 13.28], [0.0, 2.91, 13.28], [0.0, 5.84, 15.35], [-4.4, 7.31, 15.35], [0.0, 2.91, 15.35], [1.47, 4.38, 15.35], [-4.4, 7.31, 17.43], [0.0, 2.92, 17.43], [1.47, 4.38, 17.43], [0.0, 5.85, 17.43], [-0.0, 2.93, 19.48], [1.47, 4.4, 19.51], [-0.01, 5.85, 19.51], [-4.4, 7.33, 19.5], [1.45, 4.41, 21.61], [-0.03, 5.85, 21.57], [-4.41, 7.37, 21.58], [-0.0, 2.96, 21.5], [-5.79, 5.94, 23.71], [1.46, 1.59, 23.69], [-0.16, 3.08, 23.61], [1.41, 4.47, 23.89], [-0.0, 11.7, 6.97], [1.47, 7.3, 6.96], [-0.0, 8.77, 6.97], [1.47, 10.24, 6.96], [1.47, 7.3, 9.07], [-0.0, 8.77, 9.09], [1.47, 10.23, 9.07], [-0.0, 11.7, 9.09], [-0.0, 8.77, 11.17], [1.47, 10.23, 11.19], [-0.0, 11.7, 11.17], [1.47, 7.3, 11.19], [1.47, 10.23, 13.28], [0.0, 11.7, 13.28], [1.47, 7.3, 13.28], [0.0, 8.77, 13.28], [0.0, 11.7, 15.35], [1.47, 7.31, 15.35], [0.0, 8.77, 15.35], [1.47, 10.24, 15.35], [1.47, 7.31, 17.43], [0.0, 8.78, 17.43], [1.47, 10.24, 17.43], [0.0, 11.71, 17.43], [0.0, 8.79, 19.52], [1.46, 10.25, 19.51], [0.01, 11.72, 19.5], [1.46, 7.32, 19.51], [1.47, 10.25, 21.61], [0.02, 11.72, 21.55], [1.45, 7.3, 21.57], [0.01, 8.78, 21.62], [-0.13, 5.84, 23.72], [1.46, 7.23, 23.68], [0.05, 8.76, 23.79], [-4.39, 4.39, 23.78], [-2.94, 5.84, 6.97], [4.4, 7.3, 6.96], [2.93, 8.77, 6.97], [-1.47, 4.37, 6.96], [4.4, 7.3, 9.07], [2.93, 8.77, 9.09], [-1.47, 4.37, 9.07], [-2.94, 5.84, 9.09], [2.94, 8.77, 11.17], [-1.47, 4.37, 11.19], [-2.94, 5.84, 11.17], [4.4, 7.3, 11.19], [-1.47, 4.37, 13.28], [-2.94, 5.84, 13.28], [4.4, 7.3, 13.28], [2.94, 8.77, 13.28], [-2.94, 5.84, 15.35], [4.4, 7.31, 15.35], [2.94, 8.77, 15.35], [-1.47, 4.38, 15.35], [4.4, 7.31, 17.43], [2.94, 8.78, 17.43], [-1.47, 4.38, 17.43], [-2.94, 5.85, 17.43], [2.93, 8.78, 19.49], [-1.48, 4.4, 19.5], [-2.95, 5.86, 19.51], [4.4, 7.32, 19.49], [-1.52, 4.4, 21.58], [-2.96, 5.89, 21.57], [4.42, 7.32, 21.55], [2.92, 8.78, 21.52], [3.04, 5.83, 23.65], [-1.4, 1.45, 23.6], [2.92, 8.61, 23.63], [-1.66, 4.41, 23.72], [-4.28, 6.11, 39.97], [0.42, 2.59, 38.06], [-4.27, 6.12, 36.0], [0.42, 2.6, 33.91], [-4.28, 6.12, 31.9], [0.41, 2.56, 30.04], [-4.34, 6.07, 28.09], [0.7, 2.3, 25.85], [-0.75, 4.93, 39.97], [-1.93, 7.28, 38.06], [-0.75, 4.94, 36.0], [-1.93, 7.29, 33.91], [-0.76, 4.94, 31.9], [-1.88, 7.28, 29.9], [-0.62, 4.74, 27.92], [-1.69, 7.25, 26.08], [0.42, 8.45, 39.97], [5.12, 4.94, 38.06], [0.42, 8.46, 36.0], [5.12, 4.94, 33.91], [0.42, 8.46, 31.9], [5.05, 4.94, 29.94], [0.56, 8.59, 27.99], [4.82, 4.81, 26.01], [3.95, 7.28, 39.97], [-3.1, 3.76, 38.06], [3.95, 7.29, 36.0], [-3.11, 3.77, 33.91], [3.94, 7.29, 31.9], [-3.07, 3.79, 29.98], [3.97, 7.42, 27.92], [-3.1, 4.09, 25.84], [2.77, 3.76, 39.97], [1.6, 6.11, 38.06], [2.77, 3.77, 36.0], [1.59, 6.12, 33.91], [2.77, 3.77, 31.9], [1.59, 6.15, 29.91], [2.62, 3.75, 28.05], [1.59, 6.27, 25.88]], "largest_force_eV_per_A": 0.112}, "run_times": ["structure search with the learned potential PET-MAD and D3 (184 atoms): 275 s on 16 vCPUs (AMD EPYC).", "r²SCAN+rVV10 potentials and edges of a bulk crystal in our DFT code (4 atoms): 7 s on 16 vCPUs (AMD EPYC).", "HSE06 band edges of a bulk crystal in our DFT code (4 atoms): 9 s on 16 vCPUs (AMD EPYC).", "r²SCAN+rVV10 relaxation of a slab in our DFT code, 7 runs (144 to 184 atoms): 277 to 4,447 s each on 16 vCPUs (AMD EPYC, Intel Xeon).", "r²SCAN+rVV10 single point of a slab in our DFT code, 2 runs (184 atoms): 1,180 to 1,292 s each on 60 vCPUs (Intel Xeon).", "r²SCAN+rVV10 single point of a slab in our DFT code, 3 runs (40 to 144 atoms): 24 to 383 s each on 16 vCPUs (AMD EPYC, Intel Xeon).", "r²SCAN+rVV10 relaxation of a slab in our DFT code, 2 runs (40 atoms): 122 to 138 s each on 16 vCPUs (Intel Xeon)."]}